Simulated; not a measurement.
{"film": "amorphous Ga₂O₃", "defect": "an oxygen vacancy", "series": "Oxygen vacancies in amorphous Ga₂O₃, from site to site", "method": "Plane-wave PAW DFT in our DFT code, at the one k-point (¼, ¼, ¼) and at the film's own fixed lattice. r²SCAN found the structures, with the middle of a smooth cutoff at 330 eV in the searches and then at 540 eV. HSE06, DD-PBE0 and HISS are single points at those structures, at 510 eV. DD-PBE0 has 1/ε∞ = 0.307 of exact exchange, by the film's calculated ε∞, and HISS is a double range-separated hybrid. An even number of electrons was relaxed without spin, and then tested for a lower magnetic state in r²SCAN, but in the hybrids only at saddles with a narrow gap. \"HSE06, relaxed\" is no single point, but has each structure converged again in HSE06. At each charge DFT relaxed starting structures about the site, and for a full shell that stayed there a learned potential proposed more. The lowest form at the site was taken, which needn't be the lowest in the cell. Where hops were searched, it then settled, step by step, into any lower minimum that it reaches with its electrons kept, either over less than 0.2 eV or, if that minimum is no hop away, by a way no higher than its lowest hop. Values are for the settled form unless they say otherwise. A vacancy lies at that O site of the perfect film which is left over when all O are matched to those by the least movement, so it can move while trapped electrons stay on some of the same metals. An ionised one often settles at another site, and its main level then includes that move. Annealing, which wasn't done, would let an ionised one find lower sites and the glass close up further about it, and so raise its levels. A hop moves an O or H by over 1.5 Å to another site, or changes what an H is bonded to. It keeps any trapped electrons at every minimum and saddle on its way, and in r²SCAN has a barrier back of at least 0.15 eV. Its barrier is r²SCAN's highest saddle over the start, with no zero-point energy or correction for images. Where it has several, those within 0.1 eV of that one were tested too, and some lower ones, as where its prefactor is large. Its rate adds the waiting time over any of them that lengthens the wait by a quarter or more in some method. An untested one may still be the slowest. A rate is along that one way, and counts no time in any minimum but the start. A hop's end may fall further. A single hop may be undone, so these aren't the activation energies of diffusion. Climbing-image nudged elastic bands (NEBs) ran towards the likeliest neighbouring minima. A saddle was sought at each hump, and any that converged was relaxed down both sides, until saddles, or NEBs with no hump, joined the two ends, or a few rounds had run. The lowest hops found are given, with each sort of end in turn. Rates are from harmonic transition-state theory with quantum modes and no thermal expansion, times Skodje and Truhlar's tunnelling factor for a parabolic barrier. A prefactor is one saddle's rate divided by exp(−barrier/kT), so it includes the zero-point energy, which the barrier leaves out. Every method's rate has r²SCAN's prefactor, in which any other mode within 15 cm⁻¹ of zero counts as 15. The modes are the whole cell's, at the lower cutoff. Structures and charges are r²SCAN's. In, Ga and Zn count as bonded to O within 2.65, 2.35 and 2.5 Å, and to H within 2.45, 2.2 and 2.25. A bond to O is broken or made if it passes that by 0.15 Å on both sides. Coordinates are in Å from the O, the vacant site, the H or the middle of two H.", "film's_making": "The film is modelled by 8 cubic, periodic and stoichiometric cells of 180 atoms, with no surface and no hydrogen of their own. A learned potential cooled each from a melt, at 10 K/ps from 1,900 to 700 K, at no pressure. r²SCAN relaxed the cells to zero pressure, though a cube keeps a shear stress of about 1 GPa, and aged them: it put a vacancy (neutral, and +2) or a proton at each O, or a hydride beside each metal atom, relaxed, undid that and relaxed again, and kept any form that was over 0.04 eV lower with no O–O or metal–metal bond. A wider search can still find lower ones. A sputtered or ALD film isn't made so, and its structure may differ.", "known_errors": "At 34 sites r²SCAN's search was repeated with twice the effort and another seed. Of their 50 lowest barriers, 37 stayed within 0.05 eV. The rest moved by a median of 24%, and three several-fold, mostly as the defect began in another form. At the full cutoff and with opposite finite differences, 12 hops' r²SCAN prefactors moved by 0.08 of a decade (root mean square; 20%), but the harmonic approximation itself wasn't tested. Converged again in cells eight times as large, in r²SCAN at the lower cutoff, 61 barriers moved by 0.10 eV (root mean square; 12% of their mean), and most where the defect rearranges the film widely. Nine more had saddles whose filled level lay over r²SCAN's conduction edge or within 0.3 eV of it, and at least four of those ionised. Even with their electrons kept at the defect, the nine fell by 25% on average (17% in HSE06 at those structures), and two by over 75%. At the same structures, 31 r²SCAN barriers differed in VASP by 0.05 eV (root mean square; 6%). Against the RPA at the same structures, 36 barriers of defects with H were on average 12% lower in r²SCAN, and 7 to 8% in HSE06 and DD-PBE0, while HISS's scattered by 12%. For 24 of bare vacancies, the root mean square difference was 5% in HSE06 and DD-PBE0, 10% in r²SCAN and 14% in HISS. ", "lab_check": "We found no measured barrier or rate that is known to be this defect's, so these values are unchecked. Models of films' anneals and transistors' drift that were built on like calculations have missed their tests against measurements.", "cell": {"atoms": "Ga72 O108", "side_Å": 12.95, "film's_density_g/cm³": 5.26}, "site": "cell 1, site 108 (Ga3), an O that was chosen at random, apart from its cell's others", "charges": [{"charge": "+2", "start": {"vacant_O_site_in_the_perfect_film,_which_isn't_the_chosen_one": {"its_metals_(and_how_many_O_each_has)": "Ga at 1.85 Å (4 O), Ga at 1.85 Å (4 O), Ga at 2.25 Å (5 O)", "Bader_charge_e": -1.32, "electron's_potential_energy_over_the_mean_at_O_eV": 0.22}}, "search": "21 relaxations at neighbouring places, 50 NEBs and 51 saddles, after pooling with another search in this cell", "hops": [{"hop": "the vacancy moves", "saddles_on_the_way": 2, "at_the_highest": "a rearrangement on the way", "film's_change": {"furthest_move": "O by 3.56 Å", "move_over_0.5_Å": "5 O and 3 Ga", "bonds_broken": "7 Ga–O", "bonds_made": "6 Ga–O"}, "saddle": {"its_unstable_mode_moves_most": "Ga", "moving_O's_metals": "Ga at 1.82 Å (4 O), Ga at 1.92 Å (6 O)", "atoms_within_3.5_Å_of_the_moving_O_xyz": "O 0.00 0.00 0.00; Ga 0.10 -1.19 1.37; Ga 1.24 0.23 -1.45; Ga -0.10 1.71 1.84; Ga -2.13 1.36 -0.28; O -0.79 2.41 0.29; O -0.31 0.08 2.66; O -0.04 1.50 -2.37; O 0.90 -1.50 -2.21; O -0.11 -2.79 0.53; O 1.97 1.99 -0.87; Ga 0.28 2.81 -1.13; O 1.85 -1.28 2.14; O 3.05 -0.30 -0.70; Ga 0.91 -3.00 -1.07; O 1.61 2.35 1.97; O -2.70 1.05 -1.91; Ga 3.12 -1.34 0.79", "imaginary_wavenumber_cm⁻¹": 106}, "end": {"metals_about_the_emptied_site": "Ga3"}, "end_over_the_start_eV": {"r²SCAN": 0.19, "HSE06": 0.29, "DD-PBE0": 0.39, "HISS": 0.44, "HSE06, relaxed": 0.29}, "barrier_eV": {"r²SCAN": 1.38, "HSE06": 1.48, "DD-PBE0": 1.59, "HISS": 1.65, "HSE06, relaxed": 1.48}, "barrier's_range_across_methods": {"eV": 0.27, "percent_of_their_mean": 18}, "zero-point_change_eV": -0.08, "rates": {"100 °C": {"prefactor_THz": 98.0, "log10_of_the_rate_per_second": {"r²SCAN": -4.6, "HSE06": -6.1, "DD-PBE0": -7.4, "HISS": -8.3, "HSE06, relaxed": -6.0}, "range_in_decades": 3.7}, "250 °C": {"prefactor_THz": 68.0, "log10_of_the_rate_per_second": {"r²SCAN": 0.6, "HSE06": -0.5, "DD-PBE0": -1.4, "HISS": -2.0, "HSE06, relaxed": -0.4}, "range_in_decades": 2.6}, "400 °C": {"prefactor_THz": 58.0, "log10_of_the_rate_per_second": {"r²SCAN": 3.5, "HSE06": 2.7, "DD-PBE0": 1.9, "HISS": 1.4, "HSE06, relaxed": 2.7}, "range_in_decades": 2.0}}}, {"hop": "the vacancy moves", "saddles_on_the_way": 3, "at_the_highest": "a rearrangement on the way", "film's_change": {"furthest_move": "O by 2.22 Å", "move_over_0.5_Å": "5 O and 4 Ga", "bonds_broken": "7 Ga–O", "bonds_made": "3 Ga–O"}, "saddle": {"its_unstable_mode_moves_most": "Ga", "moving_O's_metals": "Ga at 1.79 Å (4 O), Ga at 1.82 Å (5 O)", "atoms_within_3.5_Å_of_the_moving_O_xyz": "O 0.00 0.00 0.00; Ga -0.22 0.07 1.78; Ga 0.94 0.32 -1.53; O -0.81 1.29 -2.12; Ga -2.26 0.46 -1.46; O 1.09 -1.14 2.23; O 2.73 0.08 -0.79; O -2.43 1.50 0.05; Ga 2.57 -0.73 1.04; O 0.73 -1.36 -2.48; O -1.95 -0.30 2.39; O -2.19 -1.29 -1.91; O 0.05 1.57 2.84; O 2.62 1.26 1.53; O 2.33 -2.36 0.04; Ga 1.31 -2.87 -1.44", "imaginary_wavenumber_cm⁻¹": 117}, "end": {"metals_about_the_emptied_site": "Ga3"}, "end_over_the_start_eV": {"r²SCAN": 1.39, "HSE06": 1.51, "DD-PBE0": 1.63, "HISS": 1.68, "HSE06, relaxed": 1.51}, "barrier_eV": {"r²SCAN": 1.56, "HSE06": 1.68, "DD-PBE0": 1.81, "HISS": 1.86, "HSE06, relaxed": 1.68}, "barrier's_range_across_methods": {"eV": 0.3, "percent_of_their_mean": 18}, "zero-point_change_eV": -0.11, "rates": {"100 °C": {"prefactor_THz": 1000.0, "log10_of_the_rate_per_second": {"r²SCAN": -6.1, "HSE06": -7.6, "DD-PBE0": -9.4, "HISS": -10.1, "HSE06, relaxed": -7.7}, "range_in_decades": 4.1}, "250 °C": {"prefactor_THz": 660.0, "log10_of_the_rate_per_second": {"r²SCAN": -0.2, "HSE06": -1.3, "DD-PBE0": -2.6, "HISS": -3.1, "HSE06, relaxed": -1.3}, "range_in_decades": 2.9}, "400 °C": {"prefactor_THz": 550.0, "log10_of_the_rate_per_second": {"r²SCAN": 3.1, "HSE06": 2.2, "DD-PBE0": 1.2, "HISS": 0.8, "HSE06, relaxed": 2.2}, "range_in_decades": 2.3}}}, {"hop": "the vacancy moves", "saddles_on_the_way": 3, "film's_change": {"furthest_move": "O by 2.08 Å", "move_over_0.5_Å": "5 O and 3 Ga", "bonds_broken": "7 Ga–O", "bonds_made": "4 Ga–O"}, "saddle": {"its_unstable_mode_moves_most": "O", "moving_O's_metals": "Ga at 1.83 Å (4 O), Ga at 1.85 Å (5 O), Ga at 1.89 Å (5 O)", "atoms_within_3.5_Å_of_the_moving_O_xyz": "O 0.00 0.00 0.00; Ga 0.81 -1.63 0.21; Ga -0.52 1.51 -0.93; Ga -0.28 0.47 1.81; O 0.52 -1.23 1.98; O -0.72 2.15 0.93; O 0.43 0.58 -2.44; O -2.36 1.44 -1.30; O -0.20 -3.10 -0.22; O 2.58 -1.89 0.01; Ga 0.00 -1.11 -3.09; O 3.19 1.05 -0.22; O -1.75 -1.52 -2.45; Ga 2.91 0.78 1.63; O 0.29 3.01 -1.73", "imaginary_wavenumber_cm⁻¹": 82}, "end": {"metals_about_the_emptied_site": "Ga3"}, "end_over_the_start_eV": {"r²SCAN": 1.1, "HSE06": 1.24, "DD-PBE0": 1.39, "HISS": 1.57, "HSE06, relaxed": 1.24}, "barrier_eV": {"r²SCAN": 1.7, "HSE06": 1.84, "DD-PBE0": 1.96, "HISS": 2.09, "HSE06, relaxed": 1.84}, "barrier's_range_across_methods": {"eV": 0.39, "percent_of_their_mean": 20}, "zero-point_change_eV": -0.09, "other_saddles_that_slow_it": [{"over_r²SCAN's_highest_eV": {"r²SCAN": -0.09, "HSE06": -0.04, "DD-PBE0": -0.02, "HISS": 0.06}, "imaginary_wavenumber_cm⁻¹": 187, "zero-point_change_eV": -0.12, "prefactor_THz": {"100 °C": 600.0, "250 °C": 340.0, "400 °C": 260.0}}], "rates": {"100 °C": {"prefactor_THz": 100.0, "log10_of_the_rate_per_second": {"r²SCAN": -9.0, "HSE06": -10.8, "DD-PBE0": -12.5, "HISS": -14.5, "HSE06, relaxed": -10.9}, "range_in_decades": 5.5}, "250 °C": {"prefactor_THz": 68.0, "log10_of_the_rate_per_second": {"r²SCAN": -2.6, "HSE06": -3.9, "DD-PBE0": -5.1, "HISS": -6.5, "HSE06, relaxed": -4.0}, "range_in_decades": 4.0}, "400 °C": {"prefactor_THz": 57.0, "log10_of_the_rate_per_second": {"r²SCAN": 1.0, "HSE06": -0.1, "DD-PBE0": -1.0, "HISS": -2.1, "HSE06, relaxed": -0.1}, "range_in_decades": 3.1}}, "notes": ["Its rates count the other saddle given too, while the barrier and the prefactor beside them are those of r²SCAN's highest alone. A height over it is from single points at both saddles, as the search left them, with spin tested only at a narrow gap. Relaxed HSE06 takes HSE06's."]}]}, {"charge": "0", "start": {"vacant_O_site_in_the_perfect_film": {"its_metals_(and_how_many_O_each_has)": "Ga at 1.81 Å (5 O), Ga at 1.89 Å (5 O), Ga at 1.90 Å (4 O)", "Bader_charge_e": -1.32, "electron's_potential_energy_over_the_mean_at_O_eV": -0.1}, "trapped_electrons": {"of_the_highest_filled_level": "Ga with 3 O has 19% (and gains 0.64 e), Ga with 4 O has 18% (and gains 0.61 e)", "closest_of_those_metals": "Ga–Ga at 2.46 Å, against 3.34 in the perfect film"}}, "search": "12 relaxations at neighbouring places, 10 NEBs and 10 saddles", "hops": [{"hop": "the vacancy moves", "saddles_on_the_way": 1, "film's_change": {"furthest_move": "O by 2.48 Å", "move_over_0.5_Å": "2 O and 4 Ga", "bonds_broken": "4 Ga–O", "bonds_made": "3 Ga–O"}, "saddle": {"its_unstable_mode_moves_most": "O", "moving_O's_metals": "Ga at 1.94 Å (4 O), Ga at 1.97 Å (4 O), Ga at 1.98 Å (4 O)", "atoms_within_3.5_Å_of_the_moving_O_xyz": "O 0.00 0.00 0.00; Ga -1.20 -1.33 0.72; Ga 0.24 1.86 0.60; Ga 0.07 0.56 -1.90; O -0.13 2.29 -1.18; O -1.18 -0.56 2.46; Ga 2.29 -0.01 1.80; O 0.80 -0.77 -2.95; O -0.34 -3.03 0.91; O -1.56 0.59 -2.81; Ga -2.79 -0.26 -1.72; O -0.72 2.46 2.10; O 2.55 -1.76 1.38; O 1.82 2.75 1.07", "imaginary_wavenumber_cm⁻¹": 270}, "end": {"trapped_electrons": {"of_the_highest_filled_level": "Ga with 3 O has 22% (and gains 0.64 e), Ga with 3 O has 21% (and gains 0.59 e)", "closest_of_those_metals": "Ga–Ga at 2.48 Å, against 3.09 in the perfect film"}, "metals_about_the_emptied_site": "Ga3"}, "end_over_the_start_eV": {"r²SCAN": 0.01, "HSE06": -0.06, "DD-PBE0": -0.12, "HISS": -0.23, "HSE06, relaxed": -0.05}, "barrier_eV": {"r²SCAN": 2.18, "HSE06": 2.35, "DD-PBE0": 2.46, "HISS": 2.67, "HSE06, relaxed": 2.33}, "barrier's_range_across_methods": {"eV": 0.48, "percent_of_their_mean": 20}, "zero-point_change_eV": -0.06, "rates": {"100 °C": {"prefactor_THz": 140.0, "log10_of_the_rate_per_second": {"r²SCAN": -15.4, "HSE06": -17.6, "DD-PBE0": -19.1, "HISS": -21.9, "HSE06, relaxed": -17.4}, "range_in_decades": 6.5}, "250 °C": {"prefactor_THz": 110.0, "log10_of_the_rate_per_second": {"r²SCAN": -7.0, "HSE06": -8.6, "DD-PBE0": -9.6, "HISS": -11.6, "HSE06, relaxed": -8.4}, "range_in_decades": 4.6}, "400 °C": {"prefactor_THz": 100.0, "log10_of_the_rate_per_second": {"r²SCAN": -2.3, "HSE06": -3.6, "DD-PBE0": -4.4, "HISS": -5.9, "HSE06, relaxed": -3.5}, "range_in_decades": 3.6}}, "notes": ["At the saddle, in r²SCAN, HSE06, DD-PBE0, HISS and relaxed HSE06, two electrons are unpaired, though the structure was found without spin.", "At the saddle, the program warns of unconfirmed_state in relaxed HSE06."]}]}], "note_on_the_runs": "A run of rough relaxations has up to four, with the time of all and the steps of the longest.", "run_times": ["rough r²SCAN relaxations of a search, in our DFT code, 10 runs (179 atoms): 14 to 38 s each on one H200.", "rough r²SCAN bands, with their saddles and descents, in our DFT code, 46 runs (179 atoms): 14 to 52 s each on one H200.", "a rough r²SCAN saddle and its descents, in our DFT code, 2 runs (179 atoms): 373 to 551 s each on 4 vCPUs (AMD EPYC).", "rough r²SCAN bands, with their saddles and descents, in our DFT code, 14 runs (179 atoms): 176 to 1,788 s each on 8 vCPUs (AMD EPYC, AMD EPYC 9755).", "r²SCAN saddle search and single point, in our DFT code, 2 runs (179 atoms): 12 to 24 s each on one H200.", "single points in HSE06, DD-PBE0, HISS, with the search for lower states, in our DFT code, 5 runs (179 atoms): 38 to 170 s each on one H200.", "HSE06 saddle search and single point, in our DFT code, 2 runs (179 atoms): 29 to 108 s each on one H200.", "r²SCAN relaxation and single point, in our DFT code, 3 runs (179 atoms): 14 s each on one H200.", "HSE06 relaxation and single point, in our DFT code, 3 runs (179 atoms): 21 to 23 s each on one H200.", "the whole cell's rough r²SCAN force constants, by finite differences, in our DFT code, 4 runs (179 atoms): 181 to 250 s each on one H100.", "the whole cell's rough r²SCAN force constants, by finite differences, in our DFT code, 3 runs (179 atoms): 171 to 196 s each on one H200.", "r²SCAN saddle search and single point, in our DFT code, 2 runs (179 atoms): 234 to 299 s each on 8 vCPUs (AMD EPYC).", "single points in HSE06, DD-PBE0, HISS, with the search for lower states, in our DFT code, 3 runs (179 atoms): 36 to 40 s each on one H100.", "HSE06 saddle search and single point, in our DFT code, 2 runs (179 atoms): 26 to 28 s each on one H100.", "r²SCAN relaxation and single point, in our DFT code (179 atoms): 164 s on 8 vCPUs (AMD EPYC).", "HSE06 relaxation and single point, in our DFT code (179 atoms): 20 s on one H100.", "single points in r²SCAN, HSE06, DD-PBE0, HISS, with the search for lower states, in our DFT code, 2 runs (179 atoms): 40 to 41 s each on one H100."]}